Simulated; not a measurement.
{"material": "P4₂/mnm FeGa₃(101) on P4₂/mnm TiO₂(100)", "family": "junctions of semiconductors and insulators", "design": {"substrate": "TiO2", "film": "FeGa3", "fit": 1}, "method": "One abrupt interface between two stoichiometric slabs in vacuum, at 0 K, with the film strained to the substrate. Indices are on the axes of each space group's standard setting. Each crystal was relaxed beforehand in r²SCAN+rVV10 in VASP. The learned potential PET-MAD ranked its faces and endings, and with D3 chose the arrangement, and but for magnetic metals and some other magnets set the film's thinning and inner displacements and each slab's far face, which DFT holds as they are. r²SCAN+rVV10 in our DFT code (PAW, 480 eV, dipole correction) relaxed up to 6 Å on each side of the interface, and the same atoms of each slab alone, for up to three pairs of endings. The values are those of the pair with the highest work of separation less the cost of its two cuts, which is the potential's less what the bare slabs gain in DFT. Band edges are those of the unstrained bulk crystals in HSE06, plus any spin–orbit shift from r²SCAN in VASP, lined up by the atoms' potentials in each slab's middle, and followed to the interface along any field there.", "check_against_measurements": {"summary": "The valence offsets were compared with published measurements on 103 pairs, whatever face was measured, and the conduction offsets on 40, many of them derived from measured gaps. They were 0.91 and 0.93 eV off (root mean square). Half of the valence offsets were within 0.38 eV, but 19 missed by over 1 eV, and the worst by 3.9 eV. Sorted afterwards, those with a face that is said to be made neutral by a partly filled plane, or with a warning of a field, did no better than predicting no change, and those with a gap of over 6 eV were about 1.2 eV off. The work and the dipole are unchecked. About a fifth of the library was added after this comparison: most of its magnets, ordered alloys and semimetals, every crystal of over 24 atoms, and those with Pr, Nd or a noble gas.", "properties": {"valence offset": {"bar": "missed, with a mean error in a change of 0.92 eV, against a bar of 0.35 and 1.76 for predicting no change", "least_change_taken_as_resolved": "0.95 eV"}, "conduction offset": {"bar": "missed, with a mean error in a change of 0.70 eV, against a bar of 0.35 and 1.42 for predicting no change", "least_change_taken_as_resolved": "0.95 eV"}}}, "warnings": ["Nothing tests how far the two crystals would react in time, or whether this interface could be grown. Other faces, endings or oxygen contents can give very different values."], "caution": "Some of these results are doubtful; see the notes after them.", "substrate": {"formula": "TiO2", "space_group": "P4_2/mnm", "lattice_lengths_A": [4.587, 4.587, 2.957], "face": "(100)", "cells_in_the_ending": 1, "outer_planes_before_relaxing": "O, Ti at 0.9 Å, O at 1.8 Å, O at 2.3 Å", "on_the_relaxed_bare_face": "each element's outermost atom lies at a depth of 0.0 Å for O and 1.0 Å for Ti", "hse06_gap_eV": 3.37, "r2scan_rvv10_gap_without_spin_orbit_coupling_eV": 2.21, "spin_orbit_coupling_included": false, "bare_ionisation_energy_eV": 8.38, "bare_electron_affinity_eV": 5.0}, "film": {"formula": "FeGa3", "space_group": "P4_2/mnm", "lattice_lengths_A": [6.168, 6.168, 6.461], "face": "(101)", "cells_in_the_ending": 1, "outer_planes_before_relaxing": "Ga, Ga₂ at 0.4 Å, Fe₂ at 0.7 Å, Ga₂ at 1.7 Å (the cut goes through a plane of Ga₂, and leaves it partly filled, with Ga)", "on_the_relaxed_bare_face": "each element's outermost atom lies at a depth of 0.0 Å for Ga and 0.5 Å for Fe", "note": "The lattice lengths are the unstrained crystal's, and the bare levels the strained film's.", "hse06_gap_eV": 0.92, "r2scan_rvv10_gap_without_spin_orbit_coupling_eV": 0.58, "spin_orbit_coupling_included": true, "bare_ionisation_energy_eV": 4.9, "bare_electron_affinity_eV": 3.98}, "fit": "1 cell of FeGa₃(101) on 4 of TiO₂(100), with [010] along [001], in 54.3 Å² and 176 atoms; the film is strained by +2.7% and −4.1% in the plane and +1.3% along its normal", "values": {"valence_offset_eV": 2.34, "conduction_offset_eV": -0.11, "work_of_separation_J_per_m2": 1.08, "shortest_distance_across_A": 1.91, "interface_dipole_eV": -1.14, "alignment": "between types I and II, as the two conduction edges are nearly level"}, "standard_errors": {}, "definitions": {"valence_offset_eV": "The film's valence edge less the substrate's.", "conduction_offset_eV": "The film's conduction edge less the substrate's.", "work_of_separation_J_per_m2": "The energy to part the interface into two relaxed slabs, with the film still strained.", "shortest_distance_across_A": "The shortest distance between an atom of the substrate and one of the film.", "interface_dipole_eV": "How far joining raises the film's levels against the substrate's, from where a common vacuum level puts them."}, "search": ["the learned potential PET-MAD, with D3's dispersion, relaxed 48 placings of 3 pairs of endings, and has a work of separation of 1.33 J/m² for this one", "TiO₂ ends, before relaxing and in one cell of its face, in O, Ti at 0.9 Å, O at 1.8 Å, O at 2.3 Å", "FeGa₃ ends, before relaxing and in one cell of its face, in Ga, Ga₂ at 0.4 Å, Fe₂ at 0.7 Å, Ga₂ at 1.7 Å (the cut goes through a plane of Ga₂, and leaves it partly filled, with Ga)"], "other_endings": ["in the same DFT with FeGa₃ ending in Ga, Ga at 0.5 Å, Ga at 1.0 Å, Fe₂ at 2.0 Å (the cut goes through a plane of Ga₂, and leaves it partly filled, with Ga), which ranks 0.16 J/m² behind: valence offset +2.41 eV, conduction offset −0.04 eV, dipole −1.07 eV and work of separation 0.73 J/m², with a bare ionisation energy of 4.89 eV for FeGa₃ and Ga–O nearest across (its joined cell's furthest atom, of Ga, moved 1.30 Å; less sure, for a field in a slab, next to no gap in the joined cell, states deep in a bare slab's gap and a rearranged joined cell)", "in the same DFT with FeGa₃ ending in Ga, Ga₂ at 0.5 Å, Fe₂ at 1.5 Å, Ga₂ at 1.9 Å (the cut goes through a plane of Ga₂, and leaves it partly filled, with Ga), which ranks 0.17 J/m² behind: valence offset +2.43 eV, conduction offset −0.03 eV, dipole −1.05 eV and work of separation 0.79 J/m², with a bare ionisation energy of 4.90 eV for FeGa₃ and Ga–O nearest across (its joined cell's furthest atom, of Ga, moved 2.06 Å; less sure, for a field in a slab, next to no gap in the joined cell, states deep in a bare slab's gap, a rearranged joined cell, a rearranged bare slab and the start of a reaction or of mixing)"], "bonding": "shortest distance across 1.91 Å (Ga–O, the film's atom first); contacts within 1.17 times their covalent radii and 0.7 Å of both atoms' shortest: Ga–O 5.5 per nm² at 1.91–2.11 Å, Fe–O 5.5 per nm² at 1.97–2.11 Å, Fe–Ti 1.8 per nm² at 2.58 Å", "structure": {"cell_A": [[5.915, 0.0, 0.0], [0.0, 9.175, 0.0], [0.0, 0.0, 56.0]], "symbols": "O Ti O O Ti O O Ti O O Ti O O Ti O O Ti O O Ti O O Ti O O Ti O O Ti O O Ti O O Ti O O Ti O O Ti O O Ti O O Ti O O Ti O O Ti O O Ti O O Ti O O Ti O O Ti O O Ti O O Ti O O Ti O O Ti O O Ti O O Ti O O Ti O O Ti O O Ti O O Ti O Ga Ga Ga Fe Fe Ga Ga Ga Ga Ga Ga Fe Fe Ga Ga Ga Ga Ga Ga Fe Fe Ga Ga Ga Ga Ga Ga Fe Fe Ga Ga Ga Ga Ga Ga Fe Fe Ga Ga Ga Ga Ga Ga Fe Fe Ga Ga Ga Ga Ga Ga Fe Fe Ga Ga Ga Ga Ga Ga Fe Fe Ga Ga Ga Ga Ga Ga Fe Fe Ga Ga Ga Ga Ga Ga Fe Fe Ga Ga Ga", "substrate_atoms": 96, "positions_from_the_learned_potential_A": [[5.91, 1.71, 7.45], [1.48, 2.21, 8.42], [0.0, 3.41, 9.2], [1.48, 1.0, 9.79], [5.91, 9.14, 10.66], [1.48, 3.74, 11.56], [0.0, 1.45, 12.07], [1.48, 2.29, 12.98], [0.0, 3.19, 13.87], [1.48, 0.9, 14.37], [0.0, 0.0, 15.27], [1.48, 3.69, 16.17], [0.0, 1.4, 16.67], [1.48, 2.29, 17.56], [0.0, 3.19, 18.46], [1.48, 0.9, 18.96], [0.0, 0.0, 19.86], [1.48, 3.71, 20.8], [5.91, 1.41, 21.34], [1.47, 2.32, 22.15], [0.0, 3.3, 23.1], [1.47, 1.08, 23.68], [5.89, 0.01, 24.35], [1.46, 3.87, 25.52], [5.91, 6.3, 7.45], [1.48, 6.8, 8.42], [0.0, 8.0, 9.2], [1.48, 5.59, 9.79], [5.91, 4.55, 10.66], [1.48, 8.33, 11.56], [0.0, 6.04, 12.07], [1.48, 6.88, 12.98], [0.0, 7.78, 13.87], [1.48, 5.49, 14.37], [0.0, 4.59, 15.27], [1.48, 8.28, 16.17], [0.0, 5.98, 16.67], [1.48, 6.88, 17.56], [0.0, 7.78, 18.46], [1.48, 5.49, 18.96], [0.0, 4.59, 19.86], [1.47, 8.3, 20.78], [0.01, 5.97, 21.32], [1.47, 6.89, 22.13], [5.91, 7.87, 23.02], [1.54, 5.69, 23.73], [5.89, 4.72, 24.31], [1.48, 8.27, 25.28], [2.96, 1.71, 7.45], [4.43, 2.21, 8.42], [2.96, 3.41, 9.2], [4.44, 1.0, 9.79], [2.95, 9.14, 10.66], [4.44, 3.74, 11.56], [2.96, 1.45, 12.07], [4.44, 2.29, 12.98], [2.96, 3.19, 13.87], [4.44, 0.9, 14.37], [2.96, 0.0, 15.27], [4.44, 3.69, 16.17], [2.96, 1.4, 16.67], [4.44, 2.29, 17.56], [2.96, 3.19, 18.46], [4.44, 0.9, 18.96], [2.96, 0.0, 19.86], [4.43, 3.72, 20.81], [2.96, 1.42, 21.34], [4.45, 2.32, 22.16], [2.97, 3.28, 23.13], [4.42, 1.1, 23.73], [2.94, 9.09, 24.31], [4.47, 4.11, 25.54], [2.96, 6.3, 7.45], [4.43, 6.8, 8.42], [2.96, 8.0, 9.2], [4.44, 5.59, 9.79], [2.95, 4.55, 10.66], [4.44, 8.33, 11.56], [2.96, 6.04, 12.07], [4.44, 6.88, 12.98], [2.96, 7.78, 13.87], [4.44, 5.49, 14.37], [2.96, 4.59, 15.27], [4.44, 8.28, 16.17], [2.96, 5.98, 16.67], [4.44, 6.88, 17.56], [2.96, 7.78, 18.46], [4.44, 5.49, 18.96], [2.96, 4.59, 19.86], [4.44, 8.3, 20.77], [2.95, 5.99, 21.29], [4.44, 6.88, 22.1], [2.96, 7.9, 22.97], [4.38, 5.68, 23.63], [2.99, 4.5, 24.46], [4.38, 8.33, 25.27], [1.89, 2.49, 48.55], [3.93, 0.21, 48.37], [3.44, 4.88, 48.46], [4.16, 2.6, 48.08], [3.04, 7.18, 48.06], [1.34, 6.08, 47.01], [0.0, 1.49, 46.99], [1.93, 8.72, 46.74], [5.31, 4.15, 46.74], [3.1, 2.17, 46.07], [4.27, 6.77, 46.2], [0.14, 5.57, 45.07], [1.24, 0.98, 45.05], [0.14, 8.1, 44.68], [1.23, 3.51, 44.68], [2.2, 6.25, 44.33], [5.12, 1.66, 44.29], [4.23, 4.4, 44.03], [3.07, 8.97, 44.05], [4.24, 6.94, 43.63], [3.07, 2.36, 43.63], [1.28, 1.15, 42.56], [0.12, 5.74, 42.56], [2.18, 3.84, 42.08], [5.13, 8.42, 42.08], [3.08, 6.51, 41.6], [4.23, 1.92, 41.6], [0.13, 0.73, 40.54], [1.27, 5.32, 40.54], [0.15, 3.27, 40.17], [1.25, 7.86, 40.17], [2.18, 1.43, 39.82], [5.14, 6.02, 39.82], [4.21, 8.76, 39.48], [3.1, 4.18, 39.48], [4.23, 2.13, 39.11], [3.09, 6.72, 39.11], [1.28, 5.53, 38.04], [0.12, 0.94, 38.04], [2.18, 8.21, 37.56], [5.13, 3.62, 37.56], [3.08, 1.71, 37.08], [4.23, 6.3, 37.08], [0.13, 5.1, 36.02], [1.27, 0.52, 36.02], [0.15, 7.64, 35.65], [1.25, 3.06, 35.65], [2.18, 5.8, 35.3], [5.14, 1.22, 35.3], [4.21, 3.96, 34.96], [3.1, 8.55, 34.96], [4.23, 6.51, 34.59], [3.09, 1.92, 34.59], [1.28, 0.73, 33.52], [0.12, 5.31, 33.52], [2.18, 3.41, 33.04], [5.13, 7.99, 33.04], [3.08, 6.09, 32.57], [4.23, 1.5, 32.57], [0.12, 0.29, 31.51], [1.28, 4.88, 31.48], [0.11, 2.86, 31.11], [1.28, 7.43, 31.05], [2.18, 1.01, 30.88], [5.16, 5.6, 30.81], [4.2, 8.34, 30.46], [3.1, 3.76, 30.43], [4.2, 1.71, 30.07], [3.11, 6.25, 30.06], [1.32, 5.03, 28.89], [0.22, 0.55, 29.1], [2.51, 7.72, 28.35], [5.01, 3.08, 28.41], [2.89, 1.22, 28.18], [4.36, 5.77, 28.15], [5.91, 4.58, 26.86], [1.2, 0.03, 26.99], [0.73, 6.8, 26.69], [0.91, 2.29, 26.56], [4.72, 8.64, 27.13]], "relaxed_positions_A": [[5.91, 1.71, 7.45], [1.48, 2.21, 8.42], [0.0, 3.41, 9.2], [1.48, 1.0, 9.79], [5.91, 9.14, 10.66], [1.48, 3.74, 11.56], [0.0, 1.45, 12.07], [1.48, 2.29, 12.98], [0.0, 3.19, 13.87], [1.48, 0.9, 14.37], [0.0, 0.0, 15.27], [1.48, 3.69, 16.17], [0.0, 1.4, 16.67], [1.48, 2.29, 17.56], [0.0, 3.19, 18.46], [1.48, 0.9, 18.96], [0.0, 0.0, 19.86], [1.48, 3.69, 20.78], [5.92, 1.37, 21.33], [1.47, 2.32, 22.15], [-0.0, 3.29, 23.09], [1.47, 1.09, 23.71], [5.88, 0.02, 24.33], [1.44, 3.81, 25.49], [5.91, 6.3, 7.45], [1.48, 6.8, 8.42], [0.0, 8.0, 9.2], [1.48, 5.59, 9.79], [5.91, 4.55, 10.66], [1.48, 8.33, 11.56], [0.0, 6.04, 12.07], [1.48, 6.88, 12.98], [0.0, 7.78, 13.87], [1.48, 5.49, 14.37], [0.0, 4.59, 15.27], [1.48, 8.28, 16.17], [0.0, 5.98, 16.67], [1.48, 6.88, 17.56], [0.0, 7.78, 18.46], [1.48, 5.49, 18.96], [0.0, 4.59, 19.86], [1.47, 8.27, 20.76], [0.01, 5.94, 21.33], [1.48, 6.89, 22.14], [5.91, 7.87, 23.04], [1.55, 5.68, 23.75], [5.89, 4.7, 24.29], [1.44, 8.27, 25.28], [2.96, 1.71, 7.45], [4.43, 2.21, 8.42], [2.96, 3.41, 9.2], [4.44, 1.0, 9.79], [2.95, 9.14, 10.66], [4.44, 3.74, 11.56], [2.96, 1.45, 12.07], [4.44, 2.29, 12.98], [2.96, 3.19, 13.87], [4.44, 0.9, 14.37], [2.96, 0.0, 15.27], [4.44, 3.69, 16.17], [2.96, 1.4, 16.67], [4.44, 2.29, 17.56], [2.96, 3.19, 18.46], [4.44, 0.9, 18.96], [2.96, 0.0, 19.86], [4.43, 3.69, 20.78], [2.95, 1.39, 21.32], [4.44, 2.31, 22.13], [2.97, 3.28, 23.12], [4.41, 1.09, 23.7], [2.93, 9.11, 24.36], [4.5, 4.06, 25.51], [2.96, 6.3, 7.45], [4.43, 6.8, 8.42], [2.96, 8.0, 9.2], [4.44, 5.59, 9.79], [2.95, 4.55, 10.66], [4.44, 8.33, 11.56], [2.96, 6.04, 12.07], [4.44, 6.88, 12.98], [2.96, 7.78, 13.87], [4.44, 5.49, 14.37], [2.96, 4.59, 15.27], [4.44, 8.28, 16.17], [2.96, 5.98, 16.67], [4.44, 6.88, 17.56], [2.96, 7.78, 18.46], [4.44, 5.49, 18.96], [2.96, 4.59, 19.86], [4.44, 8.27, 20.75], [2.95, 5.98, 21.29], [4.43, 6.89, 22.1], [2.96, 7.9, 23.0], [4.38, 5.66, 23.64], [3.0, 4.48, 24.46], [4.39, 8.39, 25.32], [1.89, 2.46, 48.56], [3.93, 0.18, 48.38], [3.43, 4.85, 48.47], [4.15, 2.58, 48.09], [3.04, 7.16, 48.07], [1.34, 6.05, 47.02], [0.0, 1.47, 47.0], [1.93, 8.69, 46.75], [5.3, 4.12, 46.75], [3.1, 2.14, 46.08], [4.27, 6.74, 46.2], [0.14, 5.54, 45.08], [1.24, 0.95, 45.06], [0.13, 8.07, 44.69], [1.23, 3.48, 44.69], [2.19, 6.22, 44.34], [5.12, 1.64, 44.3], [4.22, 4.38, 44.04], [3.07, 8.94, 44.06], [4.24, 6.91, 43.64], [3.07, 2.34, 43.64], [1.28, 1.13, 42.57], [0.12, 5.71, 42.57], [2.18, 3.81, 42.09], [5.13, 8.39, 42.09], [3.08, 6.49, 41.61], [4.23, 1.9, 41.61], [0.13, 0.71, 40.55], [1.26, 5.29, 40.55], [0.15, 3.25, 40.18], [1.25, 7.84, 40.18], [2.18, 1.4, 39.83], [5.13, 6.0, 39.83], [4.21, 8.74, 39.49], [3.1, 4.15, 39.49], [4.22, 2.11, 39.12], [3.08, 6.7, 39.11], [1.28, 5.5, 38.05], [0.12, 0.91, 38.05], [2.18, 8.19, 37.57], [5.13, 3.59, 37.57], [3.08, 1.69, 37.09], [4.23, 6.27, 37.09], [0.13, 5.08, 36.03], [1.26, 0.49, 36.03], [0.15, 7.62, 35.66], [1.25, 3.04, 35.66], [2.18, 5.78, 35.31], [5.13, 1.2, 35.31], [4.21, 3.94, 34.97], [3.1, 8.53, 34.97], [4.22, 6.48, 34.6], [3.08, 1.9, 34.6], [1.28, 0.7, 33.53], [0.12, 5.29, 33.53], [2.18, 3.39, 33.05], [5.13, 7.97, 33.05], [3.08, 6.06, 32.58], [4.23, 1.47, 32.58], [0.12, 0.27, 31.51], [1.26, 4.85, 31.5], [0.13, 2.81, 31.1], [1.25, 7.39, 31.05], [2.18, 0.97, 30.87], [5.15, 5.54, 30.81], [4.19, 8.3, 30.48], [3.11, 3.73, 30.46], [4.2, 1.67, 30.05], [3.09, 6.2, 30.11], [1.33, 5.04, 28.91], [0.2, 0.53, 29.09], [2.53, 7.68, 28.37], [5.04, 3.08, 28.42], [2.93, 1.17, 28.14], [4.38, 5.78, 28.17], [5.95, 4.57, 26.87], [1.24, 0.02, 27.01], [0.84, 6.77, 26.64], [0.89, 2.26, 26.54], [4.8, 8.41, 27.19]], "largest_force_eV_per_A": 0.061}, "notes_on_the_results": {"warnings": ["The slab of TiO₂ carries a field, by which its levels are put 0.20 eV lower at the interface than in its middle. The values are less sure for that.", "Alone, the slab of FeGa₃ has states deep in its gap, as a face that isn't fully reconstructed does. Its bare levels, the dipole and the work may therefore be far from a real surface's, and so may the line-up where the crystals hardly bond.", "The joined cell has next to no gap in r²SCAN, so the offsets depend on how the states there are filled.", "The joined cell has rearranged, moving an atom of Ga in FeGa₃ by 1.8 Å, and another search could end elsewhere."]}, "run_times": ["structure search with the learned potential PET-MAD and D3 (176 atoms): 633 s on 16 vCPUs (Intel Xeon).", "r²SCAN+rVV10 potentials and edges of a bulk crystal in our DFT code, 2 runs (6 to 16 atoms): 4 to 7 s each on 16 vCPUs (AMD EPYC).", "HSE06 band edges of a bulk crystal in our DFT code (6 atoms): 6 s on 16 vCPUs (AMD EPYC).", "HSE06 band edges of a bulk crystal in our DFT code (16 atoms): 9 s on 60 vCPUs (AMD EPYC).", "r²SCAN+rVV10 relaxation of a slab in our DFT code, 7 runs (80 to 176 atoms): 57 to 1,254 s each on 16 vCPUs (AMD EPYC).", "r²SCAN+rVV10 single point of a slab in our DFT code, 7 runs (80 to 176 atoms): 28 to 434 s each on 16 vCPUs (AMD EPYC)."]}